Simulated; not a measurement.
{"formula": "NbVMo", "space_group": "Imma", "property": "Bader charges", "method": {"name": "r²SCAN, with Bader's analysis of the density", "program": "our DFT code", "known_error": "In our tests on over 100 crystals, our DFT code's and VASP's mean charges of an element differed by 0.01 e in the median, and by about 0.3 e at most, in perchlorates, where our DFT code's match a calculation with all the electrons."}, "notes": ["A Bader charge is not an oxidation state: in a salt it's usually smaller, and in an alloy it also counts how the atoms share the space.", "Our own script averages the atoms' charges, and gives any maximum of the density on a bond between two like atoms of a non-metal or metalloid to those atoms.", "Electrons between the atoms, as in an electride, count as an atom's unless the density has a maximum there."], "structure": {"cell": {"a": 5.148, "b": 5.167, "c": 7.26}, "sites": [["Nb", "4e", 0, 0.25, 0.6254], ["V", "4a", 0, 0, 0], ["Mo", "4c", 0.25, 0.25, 0.25]], "relaxed_in": "r²SCAN", "starting_structure": "a guess, made by putting other elements into another crystal's structure, and relaxing or resizing it with learned potentials"}, "values": {"mean_charges_e": {"Nb": 0.73, "V": 0.3, "Mo": -1.03}, "mean_basin_volumes_Å3": {"Nb": 16.4, "V": 12.5, "Mo": 19.4}}, "ground_state": {"method": "r²SCAN", "program": "our DFT code", "energy_above_hull_meV_per_atom": 38, "magnetic_order": "none"}, "run_times": {"this_property": ["Our DFT code, r²SCAN single point with Bader charges (6 atoms, 10×10×10 k-mesh): 26 s on 4 vCPUs (Intel Xeon)."]}}